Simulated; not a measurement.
{"material": "Pm-3m YAg(100) on Fd-3m ZnCr₂O₄(100)", "family": "metals on semiconductors and insulators", "design": {"substrate": "ZnCr2O4", "film": "YAg", "fit": 1}, "method": "One abrupt interface between two stoichiometric slabs in vacuum, at 0 K, with the film strained to the substrate. Indices are on the axes of each space group's standard setting. Each crystal was relaxed beforehand in r²SCAN+rVV10 in VASP. The learned potential PET-MAD ranked its faces and endings, and with D3 chose the arrangement, and but for magnetic metals and some other magnets set the film's thinning and inner displacements and each slab's far face, which DFT holds as they are. r²SCAN+rVV10 in our DFT code (PAW, 480 eV, dipole correction) relaxed up to 6 Å on each side of the interface, and the same atoms of each slab alone, for up to three pairs of endings. The values are those of the pair with the highest work of separation less the cost of its two cuts, which is the potential's less what the bare slabs gain in DFT. That pair's bare substrate is then looked up in a table, made once beforehand, of the slabs that this library's calculations relaxed for the same cut of that face. The lowest in the same cell and on the same k-mesh is taken, unless one on another mesh, or in a smaller cell that tiles this one, is clearly lower. Any with more paired anions is passed over. The table's slab is run as it stands, in this cell and on this k-mesh, and here it's 0.30 J/m² lower than the search's own. So the work of separation, the substrate's bare levels and the dipole are that slab's. The bare film is the search's own, and may not be its lowest. The field that carries the joined cell's band edges to the interface is still fitted with the search's own slab. Band edges are those of the unstrained bulk crystals in HSE06, plus any spin–orbit shift, lined up by the atoms' potentials in each slab's middle, and followed to the interface along any field there.", "check_against_measurements": {"summary": "The barriers were compared with published measurements on 249 pairs, whatever face was measured and with a pair's two barriers related by its measured gap, and were 0.45 eV off for electrons and 0.53 for holes (root mean square), with the largest misses on wide gaps. Their differences between two substrates under one metal beat predicting none, though for electrons only narrowly without the gaps of over 5 eV, but those between two metals on one substrate didn't: they were 0.44 eV off against 0.38, though 70% of those measured at 0.2 eV or more had the right sign. The works were compared with those of 62 pairs, mostly from liquid drops on ceramics or glass and then raised by 28% (the median by which the solid metals' calculated surface energies exceed their liquids' measured surface tensions), and were 0.76 J/m² too high on average, most of all on nitrides, SiC and diamond, and their differences were worse than predicting none (1.04 against 0.54 J/m²). The dipole is unchecked. Where two metals' barriers were calculated to differ by 0.65 eV or more, the measured difference was typically a third of that, so a ranking of metals is the calculation's, and may not hold in real contacts. The 25 electron barriers that were calculated at 0.6 eV or less, with 1.5 eV or more for holes, were 0.5 eV too low on average. About a fifth of the library was added after this comparison: most of its magnets, ordered alloys and semimetals, every crystal of over 24 atoms, and those with Pr, Nd or a noble gas. Eleven electron barriers with those metals, seven of them Cr's, were then 0.77 eV off, or 0.43 without Cr on BN, which was 2.2 eV too low. Three more were stopped unfinished.", "properties": {"electron barrier": {"bar": "missed, with an error in a change of substrate of 0.63 eV, against a bar of 0.40 and 1.31 for predicting no change", "least_change_taken_as_resolved": "0.65 eV"}, "hole barrier": {"bar": "missed, with an error in a change of substrate of 0.80 eV, against a bar of 0.40 and 1.71 for predicting no change", "least_change_taken_as_resolved": "0.8 eV"}}, "failed": {"a barrier's change between two metals on one substrate": "an error of 0.44 eV, against a bar of 0.40 and 0.38 for predicting no change", "work of separation": "an error in a change of 1.04 J/m², against a bar of 0.45 and 0.54 for predicting no change"}}, "known_limit": "Against measurements of liquid metals on crystals with a gap, this method's works of separation did worse than predicting no change. They are those of ideal, clean faces, and can be many times the measured ones, above all on diamond, SiC and nitrides.", "warnings": ["HSE06 can miss a magnet's gap by over 1 eV. It makes those of iron(III)'s and chromium(III)'s oxides too wide, and those of manganese(II)'s compounds too narrow.", "Nothing tests how far the two crystals would react in time, or whether this interface could be grown. Other faces, endings or oxygen contents can give very different values."], "caution": "Some of these results are doubtful; see the notes after them.", "substrate": {"formula": "ZnCr2O4", "space_group": "Fd-3m", "lattice_lengths_A": [8.343, 8.343, 8.243], "face": "(100)", "cells_in_the_ending": 1, "outer_planes_before_relaxing": "CrO₂, Zn at 1.1 Å, Cr₂O₄ at 2.2 Å (the cut goes through a plane of Cr₂O₄, and leaves it partly filled, with CrO₂)", "on_the_relaxed_bare_face": "each element's outermost atom lies at a depth of 0.0 Å for O, 0.3 Å for Cr and 1.1 Å for Zn", "space_group_note": "The group is that without the spins. The cell was relaxed in a magnetic order of lower symmetry.", "hse06_gap_eV": 4.26, "r2scan_rvv10_gap_without_spin_orbit_coupling_eV": 2.34, "spin_orbit_coupling_included": false, "bare_ionisation_energy_eV": 7.58, "bare_electron_affinity_eV": 3.33}, "film": {"formula": "YAg", "space_group": "Pm-3m", "lattice_lengths_A": [3.61, 3.61, 3.61], "face": "(100)", "cells_in_the_ending": 1, "outer_planes_before_relaxing": "Y, Ag at 1.8 Å", "on_the_relaxed_bare_face": "each element's outermost atom lies at a depth of 0.0 Å for Y and 1.6 Å for Ag", "note": "The lattice lengths are the unstrained crystal's, and the bare levels the strained film's.", "bare_work_function_eV": 3.26}, "fit": "5 cells of YAg(100) on 2 of ZnCr₂O₄(100), with [02-1] along [001], in 68.8 Å² and 166 atoms; the film is strained by +3.4% and +2.1% in the plane and −3.0% along its normal", "values": {"electron_barrier_eV": 1.74, "hole_barrier_eV": 2.51, "work_of_separation_J_per_m2": 3.69, "shortest_distance_across_A": 2.11, "interface_dipole_eV": -1.81}, "standard_errors": {}, "definitions": {"electron_barrier_eV": "The substrate's conduction edge less the Fermi level.", "hole_barrier_eV": "The Fermi level less the substrate's valence edge.", "work_of_separation_J_per_m2": "The energy to part the interface into two relaxed slabs, with the film still strained.", "shortest_distance_across_A": "The shortest distance between an atom of the substrate and one of the film.", "interface_dipole_eV": "How far joining raises the film's levels against the substrate's, from where a common vacuum level puts them."}, "search": ["the learned potential PET-MAD, with D3's dispersion, relaxed 64 placings of 4 pairs of endings, and has a work of separation of 4.14 J/m² for this one, against its own bare slabs", "ZnCr₂O₄ ends, before relaxing and in one cell of its face, in CrO₂, Zn at 1.1 Å, Cr₂O₄ at 2.2 Å (the cut goes through a plane of Cr₂O₄, and leaves it partly filled, with CrO₂)", "YAg ends, before relaxing and in one cell of its face, in Y, Ag at 1.8 Å", "the potential has no spin, and was given Ga in place of Cr"], "other_endings": ["with ZnCr₂O₄ ending in another arrangement of the same planes, the search's own cells rank 0.17 J/m² behind in the same DFT, and that pair was taken no further"], "bonding": "shortest distance across 2.11 Å (Y–O, the film's atom first); contacts within 1.17 times their covalent radii and 0.7 Å of both atoms' shortest: Y–O 16.0 per nm² at 2.11–2.35 Å, Ag–Cr 2.9 per nm² at 2.65–2.76 Å, Y–Zn 1.5 per nm² at 2.77 Å", "magnetism": ["bulk ZnCr₂O₄ is antiferromagnetic, with 2.8 µB on Cr, which came lowest from 2 collinear starts in VASP's r²SCAN before it was relaxed, by 16 meV for each magnetic atom; longer and non-collinear orders weren't tried, and the real crystal's may differ", "in our DFT code's spheres, which differ from VASP's, its magnetic atoms nearest the interface have 3.0 µB on Cr, against 2.4 µB on Cr at the bare face; inside the slab they have 2.4 µB on Cr", "ZnCr₂O₄'s cells are counted as magnetic ones, and its slab's moments needn't cancel", "ZnCr₂O₄'s edges leave out spin–orbit coupling", "with spins started as in the bulk, the joined cell has −3.5 µB, and its parts 0.0"], "moments_of_the_structures_atoms_bohr_magnetons": [-0.08, 2.06, -0.08, 0.0, 0.02, 0.01, 2.29, -2.29, 0.01, 0.01, 0.0, 0.01, 0.01, 2.36, -2.37, -0.0, 0.01, 0.0, -0.01, 0.01, 2.4, -2.4, -0.01, 0.01, 0.0, -0.01, 0.01, 2.4, -2.4, -0.01, 0.01, -0.0, -0.01, 0.01, 2.4, -2.4, -0.01, 0.01, 0.0, -0.01, 0.01, 2.4, -2.4, -0.01, 0.01, 0.0, -0.01, 0.01, 2.36, -2.39, -0.0, 0.0, -0.0, -0.01, -0.0, 2.38, -2.35, -0.01, -0.02, -0.0, -0.02, -2.99, 0.02, -0.08, 2.06, -0.08, 0.0, 0.02, 0.01, 2.29, -2.29, 0.01, 0.01, 0.0, 0.01, 0.01, 2.36, -2.37, -0.0, 0.01, 0.0, -0.01, 0.01, 2.4, -2.4, -0.01, 0.01, 0.0, -0.01, 0.01, 2.4, -2.4, -0.01, 0.01, 0.0, -0.01, 0.01, 2.4, -2.4, -0.01, 0.01, -0.0, -0.01, 0.01, 2.38, -2.39, -0.0, 0.01, -0.0, -0.01, 0.01, 2.38, -2.35, -0.02, 0.0, -0.0, 0.01, 0.01, 2.38, -2.71, 0.01, 0.01, 0.01, 0.01, -2.88, 0.01, -0.04, -0.07, -0.01, -0.0, 0.0, -0.0, 0.0, 0.01, -0.03, -0.07, -0.01, -0.0, 0.0, 0.01, -0.0, -0.0, -0.04, -0.07, -0.01, -0.01, 0.0, 0.03, 0.01, -0.02, -0.04, -0.07, -0.01, -0.0, 0.0, 0.0, -0.03, -0.01, -0.03, -0.07, -0.01, -0.01, 0.01, 0.04, -0.01, -0.01], "structure": {"cell_A": [[5.794, 5.864, 0.0], [-5.934, 5.864, 0.0], [0.0, 0.0, 46.08]], "symbols": "O Cr O Zn O O Cr Cr O O Zn O O Cr Cr O O Zn O O Cr Cr O O Zn O O Cr Cr O O Zn O O Cr Cr O O Zn O O Cr Cr O O Zn O O Cr Cr O O Zn O O Cr Cr O O Zn O Cr O O Cr O Zn O O Cr Cr O O Zn O O Cr Cr O O Zn O O Cr Cr O O Zn O O Cr Cr O O Zn O O Cr Cr O O Zn O O Cr Cr O O Zn O O Cr Cr O O Zn O O Cr Cr O O Zn O Cr O Ag Y Ag Y Ag Y Ag Y Ag Y Ag Y Ag Y Ag Y Ag Y Ag Y Ag Y Ag Y Ag Y Ag Y Ag Y Ag Y Ag Y Ag Y Ag Y Ag Y", "substrate_atoms": 126, "positions_from_the_learned_potential_A": [[0.32, 5.99, 6.65], [1.27, 1.53, 7.12], [2.29, 2.94, 7.05], [-0.01, 4.92, 8.13], [-1.77, 7.39, 8.98], [-4.41, 7.28, 9.06], [-2.98, 6.0, 9.3], [2.9, 3.0, 8.86], [1.58, 4.51, 9.22], [4.21, 4.5, 9.09], [-0.13, 1.48, 10.14], [2.9, 3.09, 11.02], [2.9, 5.74, 11.18], [-1.59, 10.24, 11.18], [1.43, 4.39, 11.18], [-0.08, 5.72, 11.27], [-0.12, 8.93, 11.27], [-3.02, 7.41, 12.22], [1.29, 4.42, 13.16], [-1.47, 10.24, 13.16], [-0.04, 2.93, 13.26], [-0.0, 0.0, 13.26], [-1.43, 7.31, 13.36], [1.33, 1.48, 13.36], [2.88, 4.4, 14.31], [-0.09, 5.99, 15.25], [-0.02, 2.81, 15.25], [1.45, 1.47, 15.35], [-1.55, 7.33, 15.35], [-3.02, 8.67, 15.45], [-3.02, 5.99, 15.45], [-0.05, 4.4, 16.39], [-1.68, 7.35, 17.34], [-4.36, 7.31, 17.34], [-3.0, 5.86, 17.44], [-3.04, 8.8, 17.44], [1.54, 4.38, 17.53], [4.22, 4.42, 17.53], [-0.02, 1.47, 18.48], [2.88, 3.05, 19.42], [2.88, 5.74, 19.42], [-1.59, 10.26, 19.52], [1.41, 4.4, 19.52], [-0.05, 5.74, 19.62], [-0.12, 8.92, 19.62], [-3.08, 7.33, 20.52], [1.31, 4.41, 21.56], [-1.47, 10.26, 21.55], [-0.0, 2.93, 21.58], [-0.02, 0.02, 21.59], [-1.43, 7.29, 21.63], [1.3, 1.47, 21.75], [2.9, 4.34, 22.73], [-0.18, 5.99, 23.62], [-0.11, 2.8, 23.61], [1.4, 1.5, 23.81], [-1.69, 7.26, 23.51], [-3.02, 8.55, 23.88], [-3.12, 5.9, 23.71], [-0.04, 4.43, 24.77], [-4.51, 7.24, 25.85], [1.05, 3.26, 26.69], [4.7, 4.77, 26.23], [-5.55, 5.99, 6.65], [1.2, 7.4, 7.12], [2.22, 8.8, 7.05], [-0.08, 10.78, 8.13], [4.09, 7.39, 8.98], [1.46, 7.28, 9.06], [2.89, 6.0, 9.3], [-2.97, 3.0, 8.86], [-4.28, 4.51, 9.22], [-1.65, 4.5, 9.09], [-0.2, 7.34, 10.14], [-2.97, 3.09, 11.02], [-2.96, 5.74, 11.18], [-1.52, 4.37, 11.18], [-4.44, 4.39, 11.18], [-0.15, 11.59, 11.27], [-0.05, 3.07, 11.27], [2.84, 7.41, 12.22], [1.22, 10.28, 13.16], [-1.4, 4.38, 13.16], [-0.11, 8.8, 13.26], [-0.07, 5.86, 13.26], [-1.36, 1.45, 13.36], [1.26, 7.35, 13.36], [-2.98, 4.4, 14.31], [-0.02, 0.12, 15.25], [-0.09, 8.67, 15.25], [1.38, 7.33, 15.35], [-1.48, 1.47, 15.35], [2.85, 8.67, 15.45], [2.84, 5.99, 15.45], [-0.12, 10.26, 16.39], [4.19, 7.35, 17.34], [1.5, 7.31, 17.34], [2.86, 5.86, 17.44], [2.83, 8.8, 17.44], [-4.33, 4.38, 17.53], [-1.64, 4.42, 17.53], [-0.09, 7.33, 18.48], [-2.99, 3.05, 19.42], [-2.98, 5.74, 19.42], [-1.52, 4.4, 19.52], [-4.45, 4.4, 19.52], [-0.12, 11.61, 19.62], [-0.05, 3.05, 19.62], [2.78, 7.32, 20.52], [1.16, 10.26, 21.51], [-1.34, 4.39, 21.49], [-0.13, 8.78, 21.58], [-0.02, 5.87, 21.59], [-1.4, 1.48, 21.66], [1.25, 7.35, 21.8], [-2.97, 4.33, 22.43], [-0.11, 0.21, 23.63], [-0.21, 8.62, 23.63], [1.32, 7.38, 23.83], [4.2, 7.39, 23.54], [2.84, 8.76, 23.88], [2.86, 6.05, 23.94], [-0.11, 10.27, 24.65], [1.23, 7.2, 25.75], [-3.47, 4.57, 25.11], [-2.0, 5.34, 26.06], [-0.35, 6.21, 39.43], [2.01, 5.04, 37.81], [-0.34, 6.22, 36.03], [2.01, 5.04, 34.3], [-0.35, 6.21, 32.55], [1.99, 5.05, 30.6], [-0.43, 6.34, 29.18], [2.65, 5.57, 26.17], [-1.56, 9.73, 39.43], [0.79, 8.56, 37.81], [-1.56, 9.73, 36.03], [0.8, 8.56, 34.3], [-1.56, 9.73, 32.55], [0.84, 8.56, 30.8], [-1.5, 9.62, 29.14], [0.82, 8.59, 27.22], [-3.85, 5.04, 39.43], [-1.5, 3.87, 37.81], [-3.85, 5.04, 36.03], [-1.49, 3.87, 34.3], [-3.85, 5.04, 32.55], [-1.48, 3.86, 30.93], [-3.88, 5.13, 29.18], [-1.57, 3.91, 27.6], [0.87, 2.69, 39.43], [-2.71, 7.38, 37.81], [0.87, 2.7, 36.03], [-2.71, 7.38, 34.3], [0.87, 2.69, 32.55], [-2.7, 7.39, 30.81], [0.84, 2.61, 29.23], [-2.62, 7.23, 27.02], [3.16, 7.39, 39.43], [-0.28, 0.35, 37.81], [3.16, 7.39, 36.03], [-0.28, 0.35, 34.3], [3.16, 7.38, 32.55], [-0.32, 0.32, 30.83], [3.18, 7.31, 28.96], [-0.01, 0.44, 27.24]], "relaxed_positions_A": [[0.32, 5.99, 6.65], [1.27, 1.53, 7.12], [2.29, 2.94, 7.05], [-0.01, 4.92, 8.13], [-1.77, 7.39, 8.98], [-4.41, 7.28, 9.06], [-2.98, 6.0, 9.3], [2.9, 3.0, 8.86], [1.58, 4.51, 9.22], [4.21, 4.5, 9.09], [-0.13, 1.48, 10.14], [2.9, 3.09, 11.02], [2.9, 5.74, 11.18], [-1.59, 10.24, 11.18], [1.43, 4.39, 11.18], [-0.08, 5.72, 11.27], [-0.12, 8.93, 11.27], [-3.02, 7.41, 12.22], [1.29, 4.42, 13.16], [-1.47, 10.24, 13.16], [-0.04, 2.93, 13.26], [0.0, 0.0, 13.26], [-1.43, 7.31, 13.36], [1.33, 1.48, 13.36], [2.88, 4.4, 14.31], [-0.09, 5.99, 15.25], [-0.02, 2.81, 15.25], [1.45, 1.47, 15.35], [-1.55, 7.33, 15.35], [-3.02, 8.67, 15.45], [-3.02, 5.99, 15.45], [-0.05, 4.4, 16.39], [-1.68, 7.35, 17.34], [-4.36, 7.31, 17.34], [-3.0, 5.86, 17.44], [-3.04, 8.8, 17.44], [1.54, 4.38, 17.53], [4.22, 4.42, 17.53], [-0.02, 1.47, 18.48], [2.88, 3.05, 19.42], [2.88, 5.74, 19.42], [-1.59, 10.26, 19.52], [1.41, 4.4, 19.52], [-0.05, 5.74, 19.62], [-0.12, 8.92, 19.62], [-3.03, 7.33, 20.57], [1.33, 4.42, 21.52], [-1.49, 10.25, 21.52], [-0.01, 2.92, 21.59], [-0.04, 0.03, 21.63], [-1.42, 7.31, 21.69], [1.33, 1.48, 21.71], [2.9, 4.39, 22.76], [-0.04, 6.02, 23.52], [0.02, 2.83, 23.54], [1.46, 1.46, 23.72], [-1.6, 7.21, 23.65], [-2.97, 8.63, 23.93], [-3.07, 5.93, 23.5], [0.08, 4.45, 24.62], [-4.58, 7.44, 25.72], [0.39, 3.09, 26.62], [4.46, 4.54, 26.05], [-5.55, 5.99, 6.65], [1.2, 7.4, 7.12], [2.22, 8.8, 7.05], [-0.08, 10.78, 8.13], [4.09, 7.39, 8.98], [1.46, 7.28, 9.06], [2.89, 6.0, 9.3], [-2.97, 3.0, 8.86], [-4.28, 4.51, 9.22], [-1.65, 4.5, 9.09], [-0.2, 7.34, 10.14], [-2.97, 3.09, 11.02], [-2.96, 5.74, 11.18], [-1.52, 4.37, 11.18], [-4.44, 4.39, 11.18], [-0.15, 11.59, 11.27], [-0.05, 3.07, 11.27], [2.84, 7.41, 12.22], [1.22, 10.28, 13.16], [-1.4, 4.38, 13.16], [-0.11, 8.8, 13.26], [-0.07, 5.86, 13.26], [-1.36, 1.45, 13.36], [1.26, 7.35, 13.36], [-2.98, 4.4, 14.31], [-0.02, 0.12, 15.25], [-0.09, 8.67, 15.25], [1.38, 7.33, 15.35], [-1.48, 1.47, 15.35], [2.85, 8.67, 15.45], [2.84, 5.99, 15.45], [-0.12, 10.26, 16.39], [4.19, 7.35, 17.34], [1.5, 7.31, 17.34], [2.86, 5.86, 17.44], [2.83, 8.8, 17.44], [-4.33, 4.38, 17.53], [-1.64, 4.42, 17.53], [-0.09, 7.33, 18.48], [-2.99, 3.05, 19.42], [-2.98, 5.74, 19.42], [-1.52, 4.4, 19.52], [-4.45, 4.4, 19.52], [-0.12, 11.61, 19.62], [-0.05, 3.05, 19.62], [2.85, 7.32, 20.57], [1.15, 10.27, 21.49], [-1.34, 4.39, 21.48], [-0.13, 8.78, 21.61], [-0.02, 5.89, 21.59], [-1.37, 1.48, 21.7], [1.29, 7.4, 21.77], [-2.99, 4.28, 22.41], [-0.07, 0.17, 23.64], [-0.16, 8.63, 23.6], [1.37, 7.42, 23.8], [4.28, 7.45, 23.8], [2.82, 8.87, 23.94], [2.81, 6.04, 23.96], [0.18, 10.19, 24.65], [1.22, 7.37, 25.83], [-2.82, 4.74, 25.08], [-1.77, 6.6, 25.58], [0.22, 7.06, 39.27], [2.58, 5.89, 37.66], [0.23, 7.07, 35.88], [2.58, 5.89, 34.15], [0.22, 7.06, 32.4], [2.64, 5.97, 30.37], [0.15, 7.32, 29.31], [2.59, 5.75, 26.12], [-0.99, 10.58, 39.27], [1.36, 9.41, 37.66], [-0.99, 10.58, 35.88], [1.37, 9.41, 34.15], [-0.99, 10.58, 32.4], [1.42, 9.49, 30.74], [-0.87, 10.21, 29.12], [1.77, 8.83, 27.25], [-3.28, 5.89, 39.27], [-0.93, 4.72, 37.66], [-3.28, 5.89, 35.88], [-0.92, 4.72, 34.15], [-3.28, 5.89, 32.4], [-0.87, 4.66, 30.63], [-3.32, 5.79, 28.96], [-0.81, 5.61, 27.22], [1.44, 3.55, 39.27], [-2.14, 8.24, 37.66], [1.44, 3.55, 35.88], [-2.14, 8.24, 34.15], [1.44, 3.54, 32.4], [-2.27, 8.17, 30.63], [1.46, 3.55, 29.0], [-2.61, 8.46, 26.25], [3.73, 8.24, 39.27], [0.29, 1.2, 37.66], [3.73, 8.24, 35.88], [0.29, 1.2, 34.15], [3.73, 8.24, 32.4], [0.27, 1.17, 30.53], [4.3, 8.18, 28.48], [0.18, 0.15, 26.85]], "largest_force_eV_per_A": 0.468}, "notes_on_the_results": {"warnings": ["Alone, the slab of ZnCr₂O₄ has states deep in its gap, as a face that isn't fully reconstructed does. Its bare levels, the dipole and the work may therefore be far from a real surface's, and so may the line-up where the crystals hardly bond.", "The joined cell has rearranged, moving an atom of Cr in ZnCr₂O₄ by 2.6 Å, and another search could end elsewhere.", "The crystals have begun to react or mix, and the values include that. These atoms have lost at least half of their shortest bonds to their own crystal, and are bonded to the other: 1 Cr of ZnCr₂O₄ (from O to Ag) and 2 O of ZnCr₂O₄ (from Cr to Y).", "Alone, the slab of ZnCr₂O₄ has rearranged, moving an atom of O by 2.9 Å. Its bare levels are that slab's, and the work is measured against it.", "Relaxation hadn't settled in the joined cell (0.47 eV/Å).", "The method joins the film to the table's slab again only where under 0.5 J/m² of work is left, so this joined cell is the search's own, and may not be the lowest. A lower one would have a higher work, and could have another line-up and dipole.", "The comparison with measurements had each search's own bare slabs and joined cell, so it doesn't test a work that is found this way."]}, "run_times": ["structure search with the learned potential PET-MAD and D3 (166 atoms): 630 s on 16 vCPUs (AMD EPYC).", "r²SCAN+rVV10 potentials and edges of a bulk crystal in our DFT code (14 atoms): 23 s on 16 vCPUs (AMD EPYC).", "HSE06 band edges of a bulk crystal in our DFT code (14 atoms): 87 s on 16 vCPUs (AMD EPYC).", "r²SCAN+rVV10 relaxation of a slab in our DFT code, 10 runs (40 to 166 atoms): 27 to 4,031 s each on 16 vCPUs (AMD EPYC, Intel Xeon).", "r²SCAN+rVV10 single point of a slab in our DFT code, 2 runs (166 atoms): 625 to 1,666 s each on 60 vCPUs (Intel Xeon).", "r²SCAN+rVV10 single point of a slab in our DFT code, 3 runs (40 to 126 atoms): 45 to 679 s each on 16 vCPUs (AMD EPYC, Intel Xeon).", "r²SCAN+rVV10 single point of the table's slab in our DFT code (126 atoms): 971 s on 16 vCPUs (Intel Xeon).", "HSE06 band edges of ZnCr₂O₄, at listed points and over the zone, in our DFT code (14 atoms): 43 s on 16 vCPUs (AMD EPYC)."]}